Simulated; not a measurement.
{"formula": "In4SiS4", "space_group": "Cc", "property": "infrared spectrum", "method": {"name": "r²SCAN+rVV10, from the harmonic vibrations at Γ and the Born charges, with the response to a field in r²SCAN", "program": "dft", "known_error": "In our tests of r²SCAN on 200 measured infrared and Raman lines of 41 crystals, half of the frequencies were within 1.6% and nine in ten within 7%, soft ones worst, but no intensity was compared with a measurement."}, "notes": ["By symmetry, the optical modes are 25A′ + 26A″, seen in both Raman and infrared spectra.", "Only a few kinds of bond are examined in naming a mode's motion, so it may also stretch others.", "The lines are at their harmonic, transverse frequencies. Stability away from Γ wasn't calculated. Intensities are areas, averaged over directions and for a mole of the formula as it's written. A relative one has the largest as 100. Brackets give the direction of the field that is absorbed. Only the main shares of the kinetic energy are given."], "caution": "Some of these results are doubtful; see the notes after them.", "values": {"infrared_active_lines": 51, "strongest_line_cm-1": 98, "its_intensity_km_per_mol": 536, "total_intensity_km_per_mol": 4523, "highest_polar_longitudinal_frequency_cm-1": 523, "lines": [{"frequency_cm-1": 27, "symmetry": "A″ (∥ b)", "relative_intensity": 3, "raman_active": true, "kinetic_energy": "In 95%"}, {"frequency_cm-1": 28, "symmetry": "A′ (⊥ b)", "relative_intensity": 2, "raman_active": true, "kinetic_energy": "In 90%"}, {"frequency_cm-1": 36, "symmetry": "A′ (⊥ b)", "relative_intensity": 0, "raman_active": true, "kinetic_energy": "In 93%"}, {"frequency_cm-1": 37, "symmetry": "A″ (∥ b)", "relative_intensity": 1, "raman_active": true, "kinetic_energy": "In 95%"}, {"frequency_cm-1": 40, "symmetry": "A″ (∥ b)", "relative_intensity": 4, "raman_active": true, "kinetic_energy": "In 86%"}, {"frequency_cm-1": 41, "symmetry": "A′ (⊥ b)", "relative_intensity": 9, "raman_active": true, "kinetic_energy": "In 92%"}, {"frequency_cm-1": 45, "symmetry": "A″ (∥ b)", "relative_intensity": 10, "raman_active": true, "kinetic_energy": "In 91%"}, {"frequency_cm-1": 49, "symmetry": "A′ (⊥ b)", "relative_intensity": 6, "raman_active": true, "kinetic_energy": "In 85%"}, {"frequency_cm-1": 51, "symmetry": "A′ (⊥ b)", "relative_intensity": 7, "raman_active": true, "kinetic_energy": "In 90%"}, {"frequency_cm-1": 52, "symmetry": "A″ (∥ b)", "relative_intensity": 1, "raman_active": true, "kinetic_energy": "In 91%"}, {"frequency_cm-1": 55, "symmetry": "A′ (⊥ b)", "relative_intensity": 8, "raman_active": true, "kinetic_energy": "In 92%"}, {"frequency_cm-1": 59, "symmetry": "A″ (∥ b)", "relative_intensity": 9, "raman_active": true, "kinetic_energy": "In 90%"}, {"frequency_cm-1": 59, "symmetry": "A′ (⊥ b)", "relative_intensity": 2, "raman_active": true, "kinetic_energy": "In 84%"}, {"frequency_cm-1": 64, "symmetry": "A″ (∥ b)", "relative_intensity": 12, "raman_active": true, "kinetic_energy": "In 79%, S 17%"}, {"frequency_cm-1": 67, "symmetry": "A″ (∥ b)", "relative_intensity": 0, "raman_active": true, "kinetic_energy": "In 87%"}, {"frequency_cm-1": 72, "symmetry": "A″ (∥ b)", "relative_intensity": 10, "raman_active": true, "kinetic_energy": "In 85%"}, {"frequency_cm-1": 78, "symmetry": "A′ (⊥ b)", "relative_intensity": 6, "raman_active": true, "kinetic_energy": "In 87%"}, {"frequency_cm-1": 82, "symmetry": "A″ (∥ b)", "relative_intensity": 0, "raman_active": true, "kinetic_energy": "In 78%, S 21%"}, {"frequency_cm-1": 85, "symmetry": "A′ (⊥ b)", "relative_intensity": 19, "raman_active": true, "kinetic_energy": "S 51%, In 39%"}, {"frequency_cm-1": 90, "symmetry": "A″ (∥ b)", "relative_intensity": 5, "raman_active": true, "kinetic_energy": "In 52%, S 46%"}, {"frequency_cm-1": 96, "symmetry": "A′ (⊥ b)", "relative_intensity": 0, "raman_active": true, "kinetic_energy": "In 91%"}, {"frequency_cm-1": 98, "symmetry": "A′ (⊥ b)", "relative_intensity": 100, "raman_active": true, "kinetic_energy": "S 58%, In 29%", "motion": "shifts SiS₄ groups"}, {"frequency_cm-1": 112, "symmetry": "A″ (∥ b)", "relative_intensity": 20, "raman_active": true, "kinetic_energy": "S 49%, In 36%", "motion": "stretches In–S"}, {"frequency_cm-1": 120, "symmetry": "A″ (∥ b)", "relative_intensity": 2, "raman_active": true, "kinetic_energy": "In 46%, S 43%"}, {"frequency_cm-1": 120, "symmetry": "A′ (⊥ b)", "relative_intensity": 38, "raman_active": true, "kinetic_energy": "S 55%, In 39%"}, {"frequency_cm-1": 130, "symmetry": "A′ (⊥ b)", "relative_intensity": 0, "raman_active": true, "kinetic_energy": "S 54%, In 43%"}, {"frequency_cm-1": 137, "symmetry": "A″ (∥ b)", "relative_intensity": 0, "raman_active": true, "kinetic_energy": "S 80%", "motion": "turns SiS₄ groups"}, {"frequency_cm-1": 145, "symmetry": "A′ (⊥ b)", "relative_intensity": 20, "raman_active": true, "kinetic_energy": "S 76%, In 17%", "motion": "turns SiS₄ groups"}, {"frequency_cm-1": 154, "symmetry": "A″ (∥ b)", "relative_intensity": 0, "raman_active": true, "kinetic_energy": "S 72%, In 21%", "motion": "stretches In–S"}, {"frequency_cm-1": 160, "symmetry": "A′ (⊥ b)", "relative_intensity": 39, "raman_active": true, "kinetic_energy": "S 59%, In 36%", "motion": "stretches In–S"}, {"frequency_cm-1": 167, "symmetry": "A″ (∥ b)", "relative_intensity": 5, "raman_active": true, "kinetic_energy": "S 52%, In 39%", "motion": "stretches In–S"}, {"frequency_cm-1": 174, "symmetry": "A″ (∥ b)", "relative_intensity": 4, "raman_active": true, "kinetic_energy": "S 87%", "motion": "turns SiS₄ groups"}, {"frequency_cm-1": 182, "symmetry": "A′ (⊥ b)", "relative_intensity": 2, "raman_active": true, "kinetic_energy": "S 84%", "motion": "turns SiS₄ groups"}, {"frequency_cm-1": 203, "symmetry": "A′ (⊥ b)", "relative_intensity": 2, "raman_active": true, "kinetic_energy": "S 91%", "motion": "bends SiS₄ groups"}, {"frequency_cm-1": 210, "symmetry": "A″ (∥ b)", "relative_intensity": 0, "raman_active": true, "kinetic_energy": "S 86%", "motion": "bends SiS₄ groups"}, {"frequency_cm-1": 225, "symmetry": "A″ (∥ b)", "relative_intensity": 2, "raman_active": true, "kinetic_energy": "S 91%", "motion": "bends SiS₄ groups"}, {"frequency_cm-1": 232, "symmetry": "A′ (⊥ b)", "relative_intensity": 7, "raman_active": true, "kinetic_energy": "S 81%", "motion": "bends SiS₄ groups"}, {"frequency_cm-1": 243, "symmetry": "A′ (⊥ b)", "relative_intensity": 46, "raman_active": true, "kinetic_energy": "S 83%, Si 16%", "motion": "bends SiS₄ groups"}, {"frequency_cm-1": 246, "symmetry": "A″ (∥ b)", "relative_intensity": 28, "raman_active": true, "kinetic_energy": "S 87%", "motion": "bends SiS₄ groups"}, {"frequency_cm-1": 251, "symmetry": "A″ (∥ b)", "relative_intensity": 0, "raman_active": true, "kinetic_energy": "S 88%", "motion": "bends SiS₄ groups"}, {"frequency_cm-1": 254, "symmetry": "A′ (⊥ b)", "relative_intensity": 10, "raman_active": true, "kinetic_energy": "S 88%", "motion": "bends SiS₄ groups"}, {"frequency_cm-1": 268, "symmetry": "A′ (⊥ b)", "relative_intensity": 62, "raman_active": true, "kinetic_energy": "S 86%", "motion": "bends SiS₄ groups"}, {"frequency_cm-1": 270, "symmetry": "A″ (∥ b)", "relative_intensity": 33, "raman_active": true, "kinetic_energy": "S 86%", "motion": "bends SiS₄ groups"}, {"frequency_cm-1": 386, "symmetry": "A″ (∥ b)", "relative_intensity": 2, "raman_active": true, "kinetic_energy": "S 100%", "motion": "stretches Si–S symmetrically"}, {"frequency_cm-1": 386, "symmetry": "A′ (⊥ b)", "relative_intensity": 1, "raman_active": true, "kinetic_energy": "S 100%", "motion": "stretches Si–S symmetrically"}, {"frequency_cm-1": 491, "symmetry": "A′ (⊥ b)", "relative_intensity": 97, "raman_active": true, "kinetic_energy": "Si 64%, S 36%", "motion": "stretches Si–S antisymmetrically"}, {"frequency_cm-1": 495, "symmetry": "A″ (∥ b)", "relative_intensity": 64, "raman_active": true, "kinetic_energy": "Si 63%, S 37%", "motion": "stretches Si–S antisymmetrically"}, {"frequency_cm-1": 498, "symmetry": "A″ (∥ b)", "relative_intensity": 33, "raman_active": true, "kinetic_energy": "Si 65%, S 35%", "motion": "stretches Si–S antisymmetrically"}, {"frequency_cm-1": 503, "symmetry": "A′ (⊥ b)", "relative_intensity": 17, "raman_active": true, "kinetic_energy": "Si 64%, S 36%", "motion": "stretches Si–S antisymmetrically"}, {"frequency_cm-1": 511, "symmetry": "A′ (⊥ b)", "relative_intensity": 94, "raman_active": true, "kinetic_energy": "Si 65%, S 35%", "motion": "stretches Si–S antisymmetrically"}, {"frequency_cm-1": 518, "symmetry": "A″ (∥ b)", "relative_intensity": 0, "raman_active": true, "kinetic_energy": "Si 66%, S 34%", "motion": "stretches Si–S antisymmetrically"}]}, "structure": {"cell": {"a": 13.619, "b": 10.829, "c": 6.843, "beta": 115.15}, "sites": [["In", "4a", 0, 0.1101, 0], ["In", "4a", 0.1755, 0.3877, 0.2787], ["In", "4a", 0.0449, 0.3902, 0.5886], ["In", "4a", 0.2329, 0.1072, 0.4587], ["Si", "4a", 0.3114, 0.2576, 0.9741], ["S", "4a", 0.1522, 0.19, 0.7898], ["S", "4a", 0.3097, 0.4426, 0.0816], ["S", "4a", 0.4018, 0.2462, 0.7841], ["S", "4a", 0.3974, 0.1483, 0.2538]], "relaxed_in": "r²SCAN+rVV10", "starting_structure": "a guess, made by putting other elements into another crystal's structure, and relaxing or resizing it with learned potentials"}, "ground_state": {"method": "r²SCAN+rVV10", "program": "dft", "energy_above_hull_meV_per_atom": 93, "magnetic_order": "none"}, "notes_on_the_results": {"notes": ["The second strongest line, at 491 cm⁻¹, is 97% as strong as the strongest, so a small error could make them change places.", "The Born charges, as means over directions and each element's atoms, are 2.21 for In, 2.62 for Si and −2.87 for S. A line's dipole needn't follow from the mean Born charges, since their principal values run from 1.30 to 3.28 for In, from 1.42 to 3.57 for Si and from −3.95 to −1.68 for S.", "The remaining notes are on the crystal's structure and ground state.", "The crystal's relaxation moved far from the starting structure.", "At its size, the gap in r²SCAN+rVV10 is typically 20 to 40% too narrow, by our tests, and can be under half the real one."]}, "run_times": {"this_property": ["r²SCAN+rVV10 finite-difference Γ-point phonons with their ground state, 2 runs (18 atoms): 13 min (60 k-points) and 18 min (196 k-points) on 16 vCPUs.", "r²SCAN DFPT permittivity and Born charges with their ground state (18 atoms, 60 k-points, further k-points of its own for the field's response): 3.4 min on 16 vCPUs (Intel Xeon).", "Together these used 9.3 vCPU-hours."]}}